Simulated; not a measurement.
{"material": "F-43m GaAs(100) on P4₂/mnm MgF₂(100)", "family": "junctions of semiconductors and insulators", "design": {"substrate": "MgF2", "film": "GaAs", "fit": 1}, "method": "One abrupt interface between two stoichiometric slabs in vacuum, at 0 K, with the film strained to the substrate. Indices are on the axes of each space group's standard setting. Each crystal was relaxed beforehand in r²SCAN+rVV10 in VASP. The learned potential PET-MAD ranked its faces and endings, and with D3 chose the arrangement, and but for magnetic metals and some other magnets set the film's thinning and inner displacements and each slab's far face, which DFT holds as they are. r²SCAN+rVV10 in our DFT code (PAW, 480 eV, dipole correction) relaxed up to 6 Å on each side of the interface, and the same atoms of each slab alone, for up to three pairs of endings. The values are those of the pair with the highest work of separation less the cost of its two cuts, which is the potential's less what the bare slabs gain in DFT. Band edges are those of the unstrained bulk crystals in HSE06, plus any spin–orbit shift from r²SCAN in VASP, lined up by the atoms' potentials in each slab's middle, and followed to the interface along any field there.", "check_against_measurements": {"summary": "The valence offsets were compared with published measurements on 103 pairs, whatever face was measured, and the conduction offsets on 40, many of them derived from measured gaps. They were 0.91 and 0.93 eV off (root mean square). Half of the valence offsets were within 0.38 eV, but 19 missed by over 1 eV, and the worst by 3.9 eV. Sorted afterwards, those with a face that is said to be made neutral by a partly filled plane, or with a warning of a field, did no better than predicting no change, and those with a gap of over 6 eV were about 1.2 eV off. The work and the dipole are unchecked. About a fifth of the library was added after this comparison: most of its magnets, ordered alloys and semimetals, every crystal of over 24 atoms, and those with Pr, Nd or a noble gas.", "properties": {"valence offset": {"bar": "missed, with a mean error in a change of 0.92 eV, against a bar of 0.35 and 1.76 for predicting no change", "least_change_taken_as_resolved": "0.95 eV"}, "conduction offset": {"bar": "missed, with a mean error in a change of 0.70 eV, against a bar of 0.35 and 1.42 for predicting no change", "least_change_taken_as_resolved": "0.95 eV"}}}, "known_limit": "Our DFT code often warns that a k-mesh, which is shifted off Γ, lacks the crystal's symmetry. For 107 bulk crystals with that warning, the HSE06 gaps were within 0.1 eV of VASP's. Its effect on the slabs is untested.", "warnings": ["Nothing tests how far the two crystals would react in time, or whether this interface could be grown. Other faces, endings or oxygen contents can give very different values."], "caution": "Some of these results are doubtful; see the notes after them.", "substrate": {"formula": "MgF2", "space_group": "P4_2/mnm", "lattice_lengths_A": [4.586, 4.586, 3.027], "face": "(100)", "cells_in_the_ending": 1, "outer_planes_before_relaxing": "F, Mg at 0.9 Å, F at 1.8 Å, F at 2.3 Å", "on_the_relaxed_bare_face": "each element's outermost atom lies at a depth of 0.0 Å for F and 1.0 Å for Mg", "hse06_gap_eV": 9.63, "r2scan_rvv10_gap_without_spin_orbit_coupling_eV": 8.14, "spin_orbit_coupling_included": false, "bare_ionisation_energy_eV": 11.62, "bare_electron_affinity_eV": 1.99}, "film": {"formula": "GaAs", "space_group": "F-43m", "lattice_lengths_A": [5.65, 5.65, 5.65], "face": "(100)", "cells_in_the_ending": 2, "outer_planes_before_relaxing": "Ga, As₂ at 1.4 Å, Ga₂ at 2.8 Å", "on_the_relaxed_bare_face": "each element's outermost atom lies at a depth of 0.0 Å for Ga and 0.2 Å for As", "note": "The lattice lengths are the unstrained crystal's, and the bare levels the strained film's.", "hse06_gap_eV": 1.31, "r2scan_rvv10_gap_without_spin_orbit_coupling_eV": 1.02, "spin_orbit_coupling_included": true, "bare_ionisation_energy_eV": 4.9, "bare_electron_affinity_eV": 3.59}, "fit": "6 cells of GaAs(100) on 7 of MgF₂(100), with [010] along [01-1], in 97.2 Å² and 264 atoms; the film is strained by +4.9% and −3.2% in the plane and −0.5% along its normal", "values": {"valence_offset_eV": 6.77, "conduction_offset_eV": -1.55, "work_of_separation_J_per_m2": 0.21, "shortest_distance_across_A": 2.29, "interface_dipole_eV": 0.05, "alignment": "straddling (type I), with the lower conduction edge in GaAs and the higher valence edge in GaAs"}, "standard_errors": {}, "definitions": {"valence_offset_eV": "The film's valence edge less the substrate's.", "conduction_offset_eV": "The film's conduction edge less the substrate's.", "work_of_separation_J_per_m2": "The energy to part the interface into two relaxed slabs, with the film still strained.", "shortest_distance_across_A": "The shortest distance between an atom of the substrate and one of the film.", "interface_dipole_eV": "How far joining raises the film's levels against the substrate's, from where a common vacuum level puts them."}, "search": ["the learned potential PET-MAD, with D3's dispersion, relaxed 32 placings of 2 pairs of endings, and has a work of separation of 0.21 J/m² for this one", "MgF₂ ends, before relaxing and in one cell of its face, in F, Mg at 0.9 Å, F at 1.8 Å, F at 2.3 Å", "GaAs(100) is made neutral by a partly filled outer plane, and ends, before relaxing and in 2 cells of its face, in Ga, As₂ at 1.4 Å, Ga₂ at 2.8 Å"], "other_endings": ["in the same DFT with GaAs ending in As, Ga₂ at 1.4 Å, As₂ at 2.8 Å, which ranks 0.45 J/m² behind: valence offset +5.65 eV, conduction offset −2.67 eV, dipole −0.01 eV and work of separation 0.13 J/m², with a bare ionisation energy of 5.95 eV for GaAs and As–F nearest across (its joined cell's furthest atom, of As, moved 0.71 Å; less sure, for states deep in a bare slab's gap)"], "bonding": "shortest distance across 2.29 Å (Ga–F, the film's atom first); contacts within 1.17 times their covalent radii and 0.7 Å of both atoms' shortest: none", "structure": {"cell_A": [[3.027, 4.586, 0.0], [-15.133, 9.173, 0.0], [0.0, 0.0, 53.76]], "symbols": "F Mg F F Mg F F Mg F F Mg F F Mg F F Mg F F Mg F F Mg F F Mg F F Mg F F Mg F F Mg F F Mg F F Mg F F Mg F F Mg F F Mg F F Mg F F Mg F F Mg F F Mg F F Mg F F Mg F F Mg F F Mg F F Mg F F Mg F F Mg F F Mg F F Mg F F Mg F F Mg F F Mg F F Mg F F Mg F F Mg F F Mg F F Mg F F Mg F F Mg F F Mg F F Mg F F Mg F F Mg F F Mg F F Mg F F Mg F F Mg F F Mg F F Mg F F Mg F F Mg F F Mg F F Mg F F Mg F F Mg F Ga As As Ga Ga As As Ga Ga As As Ga Ga As As Ga Ga As As Ga Ga As As Ga Ga As As Ga Ga As As Ga Ga As As Ga Ga As As Ga Ga As As Ga Ga As As Ga Ga As As Ga Ga As As Ga Ga As As Ga Ga As As Ga Ga As As Ga Ga As As Ga Ga As As Ga Ga As As Ga Ga As As Ga Ga As As Ga Ga As As Ga Ga As As Ga", "substrate_atoms": 168, "positions_from_the_learned_potential_A": [[-12.11, 10.81, 6.5], [-10.59, 11.41, 7.48], [-12.11, 12.48, 8.33], [-10.59, 10.13, 8.94], [-12.11, 9.18, 9.82], [-10.59, 12.83, 10.71], [-12.11, 10.55, 11.23], [-10.59, 11.47, 12.13], [-12.11, 12.37, 13.04], [-10.59, 10.08, 13.52], [-12.11, 9.17, 14.42], [-13.62, 8.27, 15.33], [-12.11, 10.56, 15.81], [-10.59, 11.47, 16.72], [-12.11, 12.37, 17.62], [-10.59, 10.08, 18.11], [-12.11, 9.17, 19.01], [-10.59, 12.83, 19.93], [-12.1, 10.5, 20.48], [-10.59, 11.46, 21.33], [-12.1, 12.38, 22.21], [-10.58, 10.18, 22.91], [-12.1, 9.12, 23.63], [-13.56, 8.39, 24.58], [-9.08, 10.81, 6.5], [-10.59, 6.82, 7.48], [-12.11, 7.89, 8.33], [-7.57, 10.13, 8.94], [-9.08, 9.18, 9.82], [-10.59, 8.25, 10.71], [-9.08, 10.55, 11.23], [-10.59, 6.88, 12.13], [-12.11, 7.78, 13.04], [-7.57, 10.08, 13.52], [-9.08, 9.17, 14.42], [-10.59, 8.27, 15.33], [-9.08, 10.56, 15.81], [-10.59, 6.88, 16.72], [-12.11, 7.78, 17.62], [-7.57, 10.08, 18.11], [-9.08, 9.17, 19.01], [-10.6, 8.24, 19.91], [-9.09, 10.49, 20.49], [-10.59, 6.86, 21.31], [-12.09, 7.82, 22.2], [-7.54, 10.2, 22.88], [-9.05, 9.09, 23.59], [-10.55, 8.29, 24.6], [-6.05, 6.22, 6.5], [-4.54, 6.82, 7.48], [-6.05, 7.89, 8.33], [-4.54, 5.54, 8.94], [-6.05, 4.59, 9.82], [-4.54, 8.25, 10.71], [-6.05, 5.96, 11.23], [-4.54, 6.88, 12.13], [-6.05, 7.78, 13.04], [-4.54, 5.49, 13.52], [-6.05, 4.59, 14.42], [-4.54, 8.27, 15.33], [-6.05, 5.97, 15.81], [-4.54, 6.88, 16.72], [-6.05, 7.78, 17.62], [-4.54, 5.49, 18.11], [-6.05, 4.59, 19.01], [-4.53, 8.28, 19.93], [-6.06, 5.97, 20.43], [-4.54, 6.92, 21.28], [-6.04, 7.8, 22.26], [-4.53, 5.55, 22.67], [-6.08, 4.68, 23.56], [-4.45, 8.65, 24.71], [-9.08, 6.22, 6.5], [-7.57, 6.82, 7.48], [-9.08, 7.89, 8.33], [-7.57, 5.54, 8.94], [-6.05, 9.18, 9.82], [-7.57, 8.25, 10.71], [-9.08, 5.96, 11.23], [-7.57, 6.88, 12.13], [-9.08, 7.78, 13.04], [-7.57, 5.49, 13.52], [-6.05, 9.17, 14.42], [-7.57, 8.27, 15.33], [-9.08, 5.97, 15.81], [-7.57, 6.88, 16.72], [-9.08, 7.78, 17.62], [-7.57, 5.49, 18.11], [-6.05, 9.17, 19.01], [-7.56, 8.27, 19.93], [-9.08, 5.94, 20.44], [-7.57, 6.9, 21.3], [-9.09, 7.85, 22.15], [-7.62, 5.6, 22.78], [-6.06, 9.09, 23.75], [-7.62, 8.32, 24.54], [-3.03, 6.22, 6.5], [-1.51, 6.82, 7.48], [-3.03, 7.89, 8.33], [-1.51, 5.54, 8.94], [-3.03, 4.59, 9.82], [-4.54, 3.66, 10.71], [-3.03, 5.96, 11.23], [-1.51, 6.88, 12.13], [-3.03, 7.78, 13.04], [-1.51, 5.49, 13.52], [-3.03, 4.59, 14.42], [-4.54, 3.68, 15.33], [-3.03, 5.97, 15.81], [-1.51, 6.88, 16.72], [-3.03, 7.78, 17.62], [-1.51, 5.49, 18.11], [-3.03, 4.59, 19.01], [-4.54, 3.69, 19.94], [-3.01, 5.98, 20.44], [-1.51, 6.9, 21.31], [-3.02, 7.82, 22.27], [-1.5, 5.66, 22.85], [-3.02, 4.62, 23.61], [-4.58, 4.48, 24.81], [-0.0, 1.64, 6.5], [-13.62, 11.41, 7.48], [-0.0, 3.31, 8.33], [-13.62, 10.13, 8.94], [-0.0, 0.0, 9.82], [1.51, 3.66, 10.71], [0.0, 1.37, 11.23], [-13.62, 11.47, 12.13], [0.0, 3.2, 13.04], [-13.62, 10.08, 13.52], [0.0, 0.0, 14.42], [1.51, 3.68, 15.33], [0.0, 1.39, 15.81], [-13.62, 11.47, 16.72], [0.0, 3.2, 17.62], [-13.62, 10.08, 18.11], [0.0, 0.0, 19.01], [1.52, 3.65, 19.92], [-0.01, 1.34, 20.46], [-13.62, 11.45, 21.32], [0.0, 3.24, 22.18], [-13.63, 10.17, 22.85], [-12.1, 13.64, 23.68], [1.48, 3.8, 24.59], [-0.0, 6.22, 6.5], [-1.51, 2.24, 7.48], [-3.03, 3.31, 8.33], [-1.51, 0.95, 8.94], [-0.0, 4.59, 9.82], [-1.51, 3.66, 10.71], [0.0, 5.96, 11.23], [-1.51, 2.29, 12.13], [-3.03, 3.2, 13.04], [1.51, 5.49, 13.52], [0.0, 4.59, 14.42], [-1.51, 3.68, 15.33], [0.0, 5.97, 15.81], [-1.51, 2.29, 16.72], [-3.03, 3.2, 17.62], [1.51, 5.49, 18.11], [0.0, 4.59, 19.01], [-1.52, 3.67, 19.94], [-0.0, 5.95, 20.46], [-1.52, 2.29, 21.34], [-3.06, 3.26, 22.23], [-1.51, 1.0, 22.86], [-0.01, 4.49, 23.64], [-1.58, 3.8, 24.48], [-11.5, 11.65, 47.26], [-8.71, 8.14, 47.19], [-12.27, 7.51, 47.19], [-7.97, 6.3, 45.65], [-8.98, 10.12, 45.68], [-6.97, 10.5, 44.26], [-10.99, 9.73, 44.25], [-6.45, 8.59, 42.83], [-10.49, 7.82, 42.83], [-8.47, 8.2, 41.45], [-9.48, 12.03, 41.45], [-7.97, 6.29, 40.02], [-8.98, 10.12, 40.02], [-6.96, 10.5, 38.64], [-10.99, 9.73, 38.64], [-11.5, 11.64, 37.21], [-10.49, 7.82, 37.21], [-8.47, 8.2, 35.83], [-9.48, 12.03, 35.83], [-7.97, 6.29, 34.4], [-8.98, 10.12, 34.4], [-6.96, 10.5, 33.02], [-10.99, 9.73, 33.02], [-11.46, 11.65, 31.58], [-10.46, 7.83, 31.56], [-8.47, 8.2, 30.15], [-9.45, 12.03, 30.2], [-13.0, 9.36, 28.76], [-8.97, 10.13, 28.69], [-6.91, 10.28, 27.19], [-11.08, 10.12, 27.3], [-10.5, 7.93, 26.8], [-6.46, 8.59, 47.26], [-3.67, 5.08, 47.19], [-7.23, 4.46, 47.19], [-2.92, 3.24, 45.65], [-3.94, 7.06, 45.68], [-1.92, 7.44, 44.26], [-5.94, 6.67, 44.25], [-1.41, 5.53, 42.83], [-5.45, 4.76, 42.83], [-3.43, 5.15, 41.45], [-4.44, 8.97, 41.45], [-2.92, 3.24, 40.02], [-3.93, 7.06, 40.02], [-1.91, 7.44, 38.64], [-5.95, 6.68, 38.64], [-6.45, 8.59, 37.21], [-5.45, 4.76, 37.21], [-3.43, 5.15, 35.83], [-4.44, 8.97, 35.83], [-2.92, 3.24, 34.4], [-3.93, 7.06, 34.4], [-1.91, 7.44, 33.02], [-5.95, 6.68, 33.02], [-6.47, 8.59, 31.55], [-5.49, 4.76, 31.58], [-3.47, 5.13, 30.24], [-4.46, 8.97, 30.17], [-7.95, 6.29, 28.67], [-3.96, 7.02, 28.76], [-1.88, 7.04, 27.36], [-5.98, 6.91, 27.23], [-5.39, 4.68, 26.94], [-1.41, 5.53, 47.26], [-13.75, 11.19, 47.19], [-2.18, 1.4, 47.19], [-13.01, 9.35, 45.65], [1.11, 4.0, 45.68], [-12.01, 13.55, 44.26], [-0.9, 3.62, 44.25], [-11.5, 11.64, 42.83], [-0.4, 1.71, 42.83], [-13.52, 11.26, 41.45], [0.61, 5.91, 41.45], [-13.01, 9.35, 40.02], [1.11, 4.0, 40.02], [-12.0, 13.56, 38.64], [-0.91, 3.62, 38.64], [-1.41, 5.53, 37.21], [-0.4, 1.71, 37.21], [-13.52, 11.26, 35.83], [0.61, 5.91, 35.83], [-13.01, 9.35, 34.4], [1.11, 4.0, 34.4], [-12.0, 13.56, 33.02], [-0.91, 3.62, 33.02], [-1.44, 5.52, 31.59], [-0.39, 1.71, 31.61], [-13.5, 11.24, 30.26], [0.6, 5.93, 30.28], [-2.96, 3.22, 28.79], [1.12, 4.01, 28.88], [-11.98, 13.29, 27.37], [-0.94, 3.95, 27.44], [-0.4, 1.75, 27.33]], "relaxed_positions_A": [[-12.11, 10.81, 6.5], [-10.59, 11.41, 7.48], [-12.11, 12.48, 8.33], [-10.59, 10.13, 8.94], [-12.11, 9.18, 9.82], [-10.59, 12.83, 10.71], [-12.11, 10.55, 11.23], [-10.59, 11.47, 12.13], [-12.11, 12.37, 13.04], [-10.59, 10.08, 13.52], [-12.11, 9.17, 14.42], [-13.62, 8.27, 15.33], [-12.11, 10.56, 15.81], [-10.59, 11.47, 16.72], [-12.11, 12.37, 17.62], [-10.59, 10.08, 18.11], [-12.11, 9.17, 19.01], [-10.59, 12.82, 19.9], [-12.1, 10.51, 20.47], [-10.59, 11.47, 21.35], [-12.11, 12.41, 22.19], [-10.58, 10.18, 22.88], [-12.1, 9.11, 23.64], [-13.55, 8.31, 24.51], [-9.08, 10.81, 6.5], [-10.59, 6.82, 7.48], [-12.11, 7.89, 8.33], [-7.57, 10.13, 8.94], [-9.08, 9.18, 9.82], [-10.59, 8.25, 10.71], [-9.08, 10.55, 11.23], [-10.59, 6.88, 12.13], [-12.11, 7.78, 13.04], [-7.57, 10.08, 13.52], [-9.08, 9.17, 14.42], [-10.59, 8.27, 15.33], [-9.08, 10.56, 15.81], [-10.59, 6.88, 16.72], [-12.11, 7.78, 17.62], [-7.57, 10.08, 18.11], [-9.08, 9.17, 19.01], [-10.6, 8.23, 19.88], [-9.09, 10.51, 20.47], [-10.59, 6.87, 21.32], [-12.09, 7.85, 22.16], [-7.55, 10.2, 22.87], [-9.06, 9.1, 23.6], [-10.56, 8.25, 24.51], [-6.05, 6.22, 6.5], [-4.54, 6.82, 7.48], [-6.05, 7.89, 8.33], [-4.54, 5.54, 8.94], [-6.05, 4.59, 9.82], [-4.54, 8.25, 10.71], [-6.05, 5.96, 11.23], [-4.54, 6.88, 12.13], [-6.05, 7.78, 13.04], [-4.54, 5.49, 13.52], [-6.05, 4.59, 14.42], [-4.54, 8.27, 15.33], [-6.05, 5.97, 15.81], [-4.54, 6.88, 16.72], [-6.05, 7.78, 17.62], [-4.54, 5.49, 18.11], [-6.05, 4.59, 19.01], [-4.54, 8.27, 19.9], [-6.06, 5.98, 20.43], [-4.54, 6.93, 21.3], [-6.04, 7.85, 22.23], [-4.53, 5.59, 22.69], [-6.07, 4.68, 23.58], [-4.44, 8.57, 24.66], [-9.08, 6.22, 6.5], [-7.57, 6.82, 7.48], [-9.08, 7.89, 8.33], [-7.57, 5.54, 8.94], [-6.05, 9.18, 9.82], [-7.57, 8.25, 10.71], [-9.08, 5.96, 11.23], [-7.57, 6.88, 12.13], [-9.08, 7.78, 13.04], [-7.57, 5.49, 13.52], [-6.05, 9.17, 14.42], [-7.57, 8.27, 15.33], [-9.08, 5.97, 15.81], [-7.57, 6.88, 16.72], [-9.08, 7.78, 17.62], [-7.57, 5.49, 18.11], [-6.05, 9.17, 19.01], [-7.56, 8.26, 19.9], [-9.08, 5.95, 20.43], [-7.57, 6.91, 21.33], [-9.09, 7.88, 22.12], [-7.62, 5.62, 22.8], [-6.06, 9.1, 23.79], [-7.63, 8.28, 24.49], [-3.03, 6.22, 6.5], [-1.51, 6.82, 7.48], [-3.03, 7.89, 8.33], [-1.51, 5.54, 8.94], [-3.03, 4.59, 9.82], [-4.54, 3.66, 10.71], [-3.03, 5.96, 11.23], [-1.51, 6.88, 12.13], [-3.03, 7.78, 13.04], [-1.51, 5.49, 13.52], [-3.03, 4.59, 14.42], [-4.54, 3.68, 15.33], [-3.03, 5.97, 15.81], [-1.51, 6.88, 16.72], [-3.03, 7.78, 17.62], [-1.51, 5.49, 18.11], [-3.03, 4.59, 19.01], [-4.55, 3.67, 19.9], [-3.02, 5.98, 20.43], [-1.51, 6.9, 21.33], [-3.02, 7.86, 22.22], [-1.5, 5.67, 22.87], [-3.03, 4.61, 23.6], [-4.56, 4.36, 24.75], [-0.0, 1.64, 6.5], [-13.62, 11.41, 7.48], [-0.0, 3.31, 8.33], [-13.62, 10.13, 8.94], [-0.0, 0.0, 9.82], [1.51, 3.66, 10.71], [0.0, 1.37, 11.23], [-13.62, 11.47, 12.13], [0.0, 3.2, 13.04], [-13.62, 10.08, 13.52], [0.0, 0.0, 14.42], [1.51, 3.68, 15.33], [0.0, 1.39, 15.81], [-13.62, 11.47, 16.72], [0.0, 3.2, 17.62], [-13.62, 10.08, 18.11], [0.0, 0.0, 19.01], [1.52, 3.64, 19.9], [-0.01, 1.34, 20.46], [-13.63, 11.46, 21.35], [-0.0, 3.27, 22.14], [-13.63, 10.18, 22.87], [-12.1, 13.62, 23.72], [1.47, 3.73, 24.54], [-0.0, 6.22, 6.5], [-1.51, 2.24, 7.48], [-3.03, 3.31, 8.33], [-1.51, 0.95, 8.94], [-0.0, 4.59, 9.82], [-1.51, 3.66, 10.71], [0.0, 5.96, 11.23], [-1.51, 2.29, 12.13], [-3.03, 3.2, 13.04], [1.51, 5.49, 13.52], [0.0, 4.59, 14.42], [-1.51, 3.68, 15.33], [0.0, 5.97, 15.81], [-1.51, 2.29, 16.72], [-3.03, 3.2, 17.62], [1.51, 5.49, 18.11], [0.0, 4.59, 19.01], [-1.52, 3.65, 19.91], [-0.0, 5.94, 20.46], [-1.52, 2.29, 21.37], [-3.06, 3.29, 22.17], [-1.51, 1.0, 22.87], [-0.02, 4.48, 23.65], [-1.58, 3.7, 24.39], [-11.49, 11.62, 47.2], [-8.7, 8.11, 47.13], [-12.26, 7.49, 47.13], [-7.96, 6.27, 45.59], [-8.97, 10.09, 45.62], [-6.96, 10.47, 44.2], [-10.98, 9.7, 44.19], [-6.45, 8.56, 42.77], [-10.48, 7.8, 42.77], [-8.46, 8.18, 41.39], [-9.47, 12.0, 41.39], [-7.96, 6.27, 39.96], [-8.97, 10.09, 39.96], [-6.95, 10.47, 38.58], [-10.99, 9.71, 38.58], [-11.49, 11.62, 37.15], [-10.48, 7.8, 37.15], [-8.46, 8.18, 35.77], [-9.47, 12.0, 35.77], [-7.96, 6.27, 34.34], [-8.97, 10.09, 34.34], [-6.95, 10.47, 32.96], [-10.99, 9.71, 32.96], [-11.45, 11.62, 31.53], [-10.46, 7.8, 31.51], [-8.46, 8.17, 30.09], [-9.44, 12.01, 30.13], [-12.98, 9.35, 28.7], [-8.95, 10.11, 28.64], [-6.89, 10.23, 27.11], [-11.06, 10.06, 27.2], [-10.5, 7.86, 26.77], [-6.45, 8.56, 47.2], [-3.66, 5.05, 47.13], [-7.22, 4.43, 47.13], [-2.92, 3.21, 45.59], [-3.93, 7.03, 45.62], [-1.91, 7.41, 44.2], [-5.94, 6.65, 44.19], [-1.4, 5.5, 42.77], [-5.44, 4.74, 42.77], [-3.42, 5.12, 41.39], [-4.43, 8.94, 41.39], [-2.91, 3.21, 39.96], [-3.92, 7.03, 39.96], [-1.91, 7.41, 38.58], [-5.94, 6.65, 38.58], [-6.45, 8.56, 37.15], [-5.44, 4.74, 37.15], [-3.42, 5.12, 35.77], [-4.43, 8.94, 35.77], [-2.91, 3.21, 34.34], [-3.92, 7.03, 34.34], [-1.91, 7.41, 32.96], [-5.94, 6.65, 32.96], [-6.46, 8.56, 31.5], [-5.48, 4.73, 31.53], [-3.46, 5.1, 30.19], [-4.45, 8.95, 30.11], [-7.94, 6.26, 28.61], [-3.95, 6.99, 28.72], [-1.86, 7.02, 27.31], [-5.96, 6.87, 27.15], [-5.4, 4.64, 26.92], [-1.4, 5.5, 47.2], [-13.75, 11.17, 47.13], [-2.18, 1.37, 47.13], [-13.0, 9.33, 45.59], [1.12, 3.97, 45.62], [-12.0, 13.53, 44.2], [-0.89, 3.59, 44.19], [-11.49, 11.62, 42.77], [-0.39, 1.68, 42.77], [-13.51, 11.24, 41.39], [0.62, 5.88, 41.39], [-13.0, 9.32, 39.96], [1.12, 3.97, 39.96], [-11.99, 13.53, 38.58], [-0.9, 3.59, 38.58], [-1.4, 5.5, 37.15], [-0.39, 1.68, 37.15], [-13.51, 11.24, 35.77], [0.62, 5.88, 35.77], [-13.0, 9.32, 34.34], [1.12, 3.97, 34.34], [-11.99, 13.53, 32.96], [-0.9, 3.59, 32.96], [-1.42, 5.5, 31.54], [-0.37, 1.69, 31.55], [-13.48, 11.23, 30.19], [0.62, 5.9, 30.22], [-2.94, 3.19, 28.75], [1.13, 3.99, 28.8], [-11.95, 13.27, 27.27], [-0.94, 3.92, 27.35], [-0.38, 1.72, 27.16]], "largest_force_eV_per_A": 0.056}, "notes_on_the_results": {"warnings": ["The slab of GaAs carries a field, by which its levels are put 0.14 eV higher at the interface than in its middle. The values are less sure for that.", "GaAs's bare levels, and so the dipole, are those of its partly filled plane, and may be far from a real surface's. So may the line-up, where the crystals hardly bond.", "The joined cell has rearranged, moving an atom of Ga in GaAs by 1.3 Å, and another search could end elsewhere."]}, "run_times": ["structure search with the learned potential PET-MAD and D3 (264 atoms): 642 s on 16 vCPUs (AMD EPYC).", "r²SCAN+rVV10 potentials and edges of a bulk crystal in our DFT code, 2 runs (2 to 6 atoms): 3 to 9 s each on 16 vCPUs (AMD EPYC, Intel Xeon).", "HSE06 band edges of a bulk crystal in our DFT code, 2 runs (2 to 6 atoms): 5 to 11 s each on 16 vCPUs (Intel Xeon).", "r²SCAN+rVV10 relaxation of a slab in our DFT code, 5 runs (96 to 264 atoms): 192 to 2,987 s each on 16 vCPUs (AMD EPYC, Intel Xeon).", "r²SCAN+rVV10 single point of a slab in our DFT code, 5 runs (96 to 264 atoms): 90 to 579 s each on 16 vCPUs (AMD EPYC, Intel Xeon)."]}